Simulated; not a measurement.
{"material": "Fm-3m Pt(100) on I4/mmm SrO₂(001)", "family": "metals on semiconductors and insulators", "design": {"substrate": "SrO2", "film": "Pt", "fit": 1}, "method": "One abrupt interface between two stoichiometric slabs in vacuum, at 0 K, with the film strained to the substrate. Indices are on the axes of each space group's standard setting. Each crystal was relaxed beforehand in r²SCAN+rVV10 in VASP. The learned potential PET-MAD ranked its faces and endings, and with D3 chose the arrangement, and but for magnetic metals and some other magnets set the film's thinning and inner displacements and each slab's far face, which DFT holds as they are. r²SCAN+rVV10 in our DFT code (PAW, 480 eV, dipole correction) relaxed up to 6 Å on each side of the interface, and the same atoms of each slab alone, for up to three pairs of endings. The values are those of the pair with the highest work of separation less the cost of its two cuts, which is the potential's less what the bare slabs gain in DFT. Band edges are those of the unstrained bulk crystals in HSE06, plus any spin–orbit shift from r²SCAN in VASP, lined up by the atoms' potentials in each slab's middle, and followed to the interface along any field there.", "check_against_measurements": {"summary": "The barriers were compared with published measurements on 249 pairs, whatever face was measured and with a pair's two barriers related by its measured gap, and were 0.45 eV off for electrons and 0.53 for holes (root mean square), with the largest misses on wide gaps. Their differences between two substrates under one metal beat predicting none, though for electrons only narrowly without the gaps of over 5 eV, but those between two metals on one substrate didn't: they were 0.44 eV off against 0.38, though 70% of those measured at 0.2 eV or more had the right sign. The works were compared with those of 62 pairs, mostly from liquid drops on ceramics or glass and then raised by 28% (the median by which the solid metals' calculated surface energies exceed their liquids' measured surface tensions), and were 0.76 J/m² too high on average, most of all on nitrides, SiC and diamond, and their differences were worse than predicting none (1.04 against 0.54 J/m²). The dipole is unchecked. Where two metals' barriers were calculated to differ by 0.65 eV or more, the measured difference was typically a third of that, so a ranking of metals is the calculation's, and may not hold in real contacts. The 25 electron barriers that were calculated at 0.6 eV or less, with 1.5 eV or more for holes, were 0.5 eV too low on average. About a fifth of the library was added after this comparison: most of its magnets, ordered alloys and semimetals, every crystal of over 24 atoms, and those with Pr, Nd or a noble gas. Eleven electron barriers with those metals, seven of them Cr's, were then 0.77 eV off, or 0.43 without Cr on BN, which was 2.2 eV too low. Three more were stopped unfinished.", "properties": {"electron barrier": {"bar": "missed, with an error in a change of substrate of 0.63 eV, against a bar of 0.40 and 1.31 for predicting no change", "least_change_taken_as_resolved": "0.65 eV"}, "hole barrier": {"bar": "missed, with an error in a change of substrate of 0.80 eV, against a bar of 0.40 and 1.71 for predicting no change", "least_change_taken_as_resolved": "0.8 eV"}}, "failed": {"a barrier's change between two metals on one substrate": "an error of 0.44 eV, against a bar of 0.40 and 0.38 for predicting no change", "work of separation": "an error in a change of 1.04 J/m², against a bar of 0.45 and 0.54 for predicting no change"}}, "known_limit": "Against measurements of liquid metals on crystals with a gap, this method's works of separation did worse than predicting no change. They are those of ideal, clean faces, and can be many times the measured ones, above all on diamond, SiC and nitrides. Our DFT code often warns that a k-mesh, which is shifted off Γ, lacks the crystal's symmetry. For 107 bulk crystals with that warning, the HSE06 gaps were within 0.1 eV of VASP's. Its effect on the slabs is untested.", "warnings": ["Nothing tests how far the two crystals would react in time, or whether this interface could be grown. Other faces, endings or oxygen contents can give very different values."], "caution": "Some of these results are doubtful; see the notes after them.", "substrate": {"formula": "SrO2", "space_group": "I4/mmm", "lattice_lengths_A": [3.532, 3.532, 6.64], "face": "(001)", "cells_in_the_ending": 1, "outer_planes_before_relaxing": "O, Sr at 0.7 Å, O at 1.5 Å", "on_the_relaxed_bare_face": "each element's outermost atom lies at a depth of 0.0 Å for O and 0.8 Å for Sr", "hse06_gap_eV": 4.7, "r2scan_rvv10_gap_without_spin_orbit_coupling_eV": 3.46, "spin_orbit_coupling_included": true, "bare_ionisation_energy_eV": 5.97, "bare_electron_affinity_eV": 1.27}, "film": {"formula": "Pt", "space_group": "Fm-3m", "lattice_lengths_A": [3.935, 3.935, 3.935], "face": "(100)", "cells_in_the_ending": 1, "outer_planes_before_relaxing": "Pt, Pt at 2.0 Å", "note": "The lattice lengths are the unstrained crystal's, and the bare levels the strained film's.", "bare_work_function_eV": 5.79}, "fit": "8 cells of Pt(100) on 5 of SrO₂(001), with [010] along [120], in 62.4 Å² and 138 atoms; the film is strained by +0.3% and +0.3% in the plane and −0.4% along its normal", "values": {"electron_barrier_eV": 3.02, "hole_barrier_eV": 1.69, "work_of_separation_J_per_m2": 1.15, "shortest_distance_across_A": 1.97, "interface_dipole_eV": 1.51}, "standard_errors": {}, "definitions": {"electron_barrier_eV": "The substrate's conduction edge less the Fermi level.", "hole_barrier_eV": "The Fermi level less the substrate's valence edge.", "work_of_separation_J_per_m2": "The energy to part the interface into two relaxed slabs, with the film still strained.", "shortest_distance_across_A": "The shortest distance between an atom of the substrate and one of the film.", "interface_dipole_eV": "How far joining raises the film's levels against the substrate's, from where a common vacuum level puts them."}, "search": ["the learned potential PET-MAD, with D3's dispersion, relaxed 32 placings, and has a work of separation of 1.17 J/m² for this one", "SrO₂ ends, before relaxing and in one cell of its face, in O, Sr at 0.7 Å, O at 1.5 Å"], "other_endings": [], "bonding": "shortest distance across 1.97 Å (Pt–O, the film's atom first); contacts within 1.17 times their covalent radii and 0.7 Å of both atoms' shortest: Pt–O 6.4 per nm² at 1.97–2.15 Å, Pt–Sr 4.8 per nm² at 3.31–3.40 Å", "structure": {"cell_A": [[3.532, 7.063, 0.0], [-7.063, 3.532, 0.0], [0.0, 0.0, 43.2]], "symbols": "O Sr O O Sr O O Sr O O Sr O O Sr O O Sr O O Sr O O Sr O O Sr O O Sr O O Sr O O Sr O O Sr O O Sr O O Sr O O Sr O O Sr O O Sr O O Sr O O Sr O O Sr O O Sr O O Sr O O Sr O O Sr O O Sr O O Sr O O Sr O O Sr O O Sr O Pt Pt Pt Pt Pt Pt Pt Pt Pt Pt Pt Pt Pt Pt Pt Pt Pt Pt Pt Pt Pt Pt Pt Pt Pt Pt Pt Pt Pt Pt Pt Pt Pt Pt Pt Pt Pt Pt Pt Pt Pt Pt Pt Pt Pt Pt Pt Pt", "substrate_atoms": 90, "positions_from_the_learned_potential_A": [[-0.0, 7.06, 6.57], [-1.77, 5.29, 7.37], [-0.0, 7.06, 8.08], [-1.78, 5.3, 9.92], [-3.54, 3.53, 10.67], [-1.77, 5.3, 11.41], [-3.53, 3.53, 13.24], [-1.77, 5.3, 13.98], [-3.53, 3.53, 14.73], [-1.77, 5.3, 16.56], [-3.53, 3.53, 17.3], [-1.77, 5.3, 18.05], [-3.53, 3.53, 19.88], [-1.76, 5.31, 20.58], [-3.46, 3.59, 21.36], [-1.65, 5.16, 23.4], [-3.56, 3.51, 23.86], [-2.06, 5.51, 24.82], [-3.54, 3.52, 6.57], [-1.77, 8.82, 7.37], [-3.53, 3.53, 8.08], [-1.78, 8.83, 9.92], [-3.54, 7.06, 10.67], [-1.77, 8.83, 11.41], [-3.53, 7.06, 13.24], [-1.77, 8.83, 13.98], [-3.53, 7.06, 14.73], [-1.77, 8.83, 16.56], [-3.53, 7.06, 17.3], [-1.77, 8.83, 18.05], [-3.53, 7.06, 19.88], [-1.75, 8.83, 20.76], [-3.56, 7.05, 21.36], [-1.72, 8.85, 23.21], [-3.5, 7.19, 23.83], [-2.67, 8.89, 25.71], [-3.54, 7.06, 6.57], [-5.3, 5.29, 7.37], [-3.53, 7.06, 8.08], [-5.31, 5.3, 9.92], [3.53, 7.06, 10.67], [-5.3, 5.3, 11.41], [0.0, 0.0, 13.24], [-5.3, 5.3, 13.98], [0.0, 0.0, 14.73], [-5.3, 5.3, 16.56], [0.0, 0.0, 17.3], [-5.3, 5.3, 18.05], [0.0, 0.0, 19.88], [-5.3, 5.28, 20.6], [3.49, 7.07, 21.37], [-5.2, 5.39, 23.19], [-3.48, 10.55, 23.87], [-5.33, 5.19, 24.68], [3.53, 7.06, 6.57], [1.76, 5.29, 7.37], [-3.53, 10.59, 8.08], [1.76, 5.3, 9.92], [-0.0, 3.53, 10.67], [1.77, 5.3, 11.41], [-0.0, 3.53, 13.24], [1.77, 5.3, 13.98], [-0.0, 3.53, 14.73], [1.77, 5.3, 16.56], [-0.0, 3.53, 17.3], [1.77, 5.3, 18.05], [-0.0, 3.53, 19.88], [1.77, 5.29, 20.58], [0.01, 3.55, 21.37], [1.64, 5.45, 23.43], [0.04, 3.42, 23.91], [1.73, 4.95, 24.89], [-0.0, 3.52, 6.57], [-1.77, 1.76, 7.37], [-0.0, 3.53, 8.08], [-1.78, 1.77, 9.92], [-0.0, 7.06, 10.67], [-1.77, 1.77, 11.41], [-0.0, 7.06, 13.24], [-1.77, 1.77, 13.98], [-0.0, 7.06, 14.73], [-1.77, 1.77, 16.56], [-0.0, 7.06, 17.3], [-1.77, 1.77, 18.05], [-0.0, 7.06, 19.88], [-1.77, 1.76, 20.61], [0.03, 6.99, 21.37], [-1.71, 1.71, 23.19], [-0.11, 7.16, 23.91], [-1.83, 1.79, 24.72], [2.09, 7.48, 36.63], [0.32, 8.36, 34.73], [2.09, 7.48, 32.78], [0.34, 8.36, 30.84], [2.07, 7.45, 28.86], [0.32, 8.45, 26.97], [0.32, 3.95, 36.63], [-1.44, 4.83, 34.73], [0.32, 3.95, 32.78], [-1.43, 4.85, 30.82], [0.28, 4.0, 28.77], [-1.34, 4.78, 26.72], [-4.09, 8.37, 36.63], [1.21, 5.72, 34.73], [-4.09, 8.36, 32.78], [1.19, 5.7, 30.82], [-4.14, 8.33, 28.87], [1.19, 5.86, 26.73], [-1.44, 9.25, 36.63], [-3.21, 10.13, 34.73], [-1.44, 9.25, 32.78], [-3.22, 10.11, 30.81], [-1.41, 9.24, 28.94], [-3.22, 10.25, 27.03], [-5.86, 4.83, 36.63], [-0.56, 2.18, 34.73], [-5.86, 4.83, 32.78], [-0.58, 2.19, 30.83], [-5.9, 4.87, 28.91], [-0.54, 2.2, 26.92], [-3.21, 5.72, 36.63], [-4.98, 6.6, 34.73], [-3.21, 5.72, 32.78], [-5.0, 6.61, 30.83], [-3.15, 5.76, 28.88], [-4.93, 6.56, 26.97], [-0.56, 6.6, 36.63], [-2.33, 7.48, 34.73], [-0.56, 6.6, 32.78], [-2.31, 7.48, 30.83], [-0.5, 6.58, 28.8], [-2.27, 7.43, 26.99], [-2.33, 3.07, 36.63], [-4.09, 3.95, 34.73], [-2.33, 3.07, 32.78], [-4.09, 3.97, 30.83], [-2.28, 3.11, 28.89], [-4.06, 3.97, 27.07]], "relaxed_positions_A": [[-0.0, 7.06, 6.57], [-1.77, 5.29, 7.37], [-0.0, 7.06, 8.08], [-1.78, 5.3, 9.92], [-3.54, 3.53, 10.67], [-1.77, 5.3, 11.41], [-3.53, 3.53, 13.24], [-1.77, 5.3, 13.98], [-3.53, 3.53, 14.73], [-1.77, 5.3, 16.56], [-3.53, 3.53, 17.3], [-1.77, 5.3, 18.05], [-3.53, 3.53, 19.88], [-1.77, 5.31, 20.58], [-3.47, 3.59, 21.36], [-1.64, 5.14, 23.4], [-3.55, 3.49, 23.86], [-2.01, 5.52, 24.82], [-3.54, 3.52, 6.57], [-1.77, 8.82, 7.37], [-3.53, 3.53, 8.08], [-1.78, 8.83, 9.92], [-3.54, 7.06, 10.67], [-1.77, 8.83, 11.41], [-3.53, 7.06, 13.24], [-1.77, 8.83, 13.98], [-3.53, 7.06, 14.73], [-1.77, 8.83, 16.56], [-3.53, 7.06, 17.3], [-1.77, 8.83, 18.05], [-3.53, 7.06, 19.88], [-1.75, 8.83, 20.78], [-3.57, 7.06, 21.36], [-1.72, 8.84, 23.23], [-3.54, 7.18, 23.85], [-2.8, 8.87, 25.71], [-3.54, 7.06, 6.57], [-5.3, 5.29, 7.37], [-3.53, 7.06, 8.08], [-5.31, 5.3, 9.92], [3.53, 7.06, 10.67], [-5.3, 5.3, 11.41], [0.0, 0.0, 13.24], [-5.3, 5.3, 13.98], [0.0, 0.0, 14.73], [-5.3, 5.3, 16.56], [0.0, 0.0, 17.3], [-5.3, 5.3, 18.05], [0.0, 0.0, 19.88], [-5.3, 5.28, 20.6], [3.48, 7.05, 21.36], [-5.2, 5.35, 23.13], [-3.45, 10.57, 23.83], [-5.3, 5.2, 24.63], [3.53, 7.06, 6.57], [1.76, 5.29, 7.37], [-3.53, 10.59, 8.08], [1.76, 5.3, 9.92], [-0.0, 3.53, 10.67], [1.77, 5.3, 11.41], [0.0, 3.53, 13.24], [1.77, 5.3, 13.98], [0.0, 3.53, 14.73], [1.77, 5.3, 16.56], [0.0, 3.53, 17.3], [1.77, 5.3, 18.05], [0.0, 3.53, 19.88], [1.77, 5.29, 20.55], [0.01, 3.57, 21.36], [1.7, 5.43, 23.54], [0.01, 3.37, 23.86], [1.58, 4.88, 24.97], [-0.0, 3.52, 6.57], [-1.77, 1.76, 7.37], [-0.0, 3.53, 8.08], [-1.78, 1.77, 9.92], [-0.0, 7.06, 10.67], [-1.77, 1.77, 11.41], [0.0, 7.06, 13.24], [-1.77, 1.77, 13.98], [0.0, 7.06, 14.73], [-1.77, 1.77, 16.56], [0.0, 7.06, 17.3], [-1.77, 1.77, 18.05], [0.0, 7.06, 19.88], [-1.78, 1.76, 20.61], [0.02, 6.96, 21.36], [-1.76, 1.69, 23.1], [-0.09, 7.14, 23.89], [-1.8, 1.74, 24.61], [2.11, 7.52, 36.6], [0.34, 8.4, 34.7], [2.11, 7.52, 32.75], [0.36, 8.4, 30.82], [2.08, 7.47, 28.86], [0.3, 8.46, 26.99], [0.34, 3.99, 36.6], [-1.42, 4.87, 34.7], [0.34, 3.99, 32.75], [-1.42, 4.88, 30.8], [0.31, 4.03, 28.8], [-1.39, 4.76, 26.72], [-4.07, 8.4, 36.6], [1.22, 5.75, 34.7], [-4.07, 8.4, 32.75], [1.2, 5.74, 30.82], [-4.12, 8.39, 28.88], [1.15, 5.89, 26.76], [-1.43, 9.28, 36.6], [-3.19, 10.17, 34.7], [-1.42, 9.28, 32.75], [-3.2, 10.14, 30.81], [-1.43, 9.25, 28.94], [-3.23, 10.27, 27.03], [-5.84, 4.87, 36.6], [-0.54, 2.22, 34.7], [-5.84, 4.87, 32.75], [-0.56, 2.22, 30.81], [-5.86, 4.87, 28.93], [-0.51, 2.23, 26.99], [-3.19, 5.75, 36.6], [-4.96, 6.63, 34.7], [-3.19, 5.75, 32.75], [-4.98, 6.64, 30.83], [-3.15, 5.78, 28.89], [-4.93, 6.56, 27.02], [-0.54, 6.64, 36.6], [-2.31, 7.52, 34.7], [-0.54, 6.63, 32.75], [-2.29, 7.51, 30.82], [-0.51, 6.62, 28.81], [-2.28, 7.44, 26.97], [-2.31, 3.1, 36.6], [-4.07, 3.98, 34.7], [-2.31, 3.1, 32.75], [-4.06, 4.0, 30.82], [-2.27, 3.13, 28.89], [-4.05, 3.98, 27.1]], "largest_force_eV_per_A": 0.022}, "notes_on_the_results": {"warnings": ["The joined cell has rearranged, moving an atom of O in SrO₂ by 1.5 Å, and another search could end elsewhere.", "The crystals have begun to react or mix, and the values include that. These atoms have lost at least half of their shortest bonds to their own crystal, and are bonded to the other: 1 O of SrO₂ (from O to Pt)."]}, "run_times": ["structure search with the learned potential PET-MAD and D3 (138 atoms): 362 s on 16 vCPUs (AMD EPYC).", "r²SCAN+rVV10 potentials and edges of a bulk crystal in our DFT code (3 atoms): 7 s on 16 vCPUs (Intel Xeon).", "HSE06 band edges of a bulk crystal in our DFT code (3 atoms): 8 s on 16 vCPUs (Intel Xeon).", "r²SCAN+rVV10 relaxation of a slab in our DFT code, 3 runs (48 to 138 atoms): 34 to 297 s each on 16 vCPUs (AMD EPYC).", "r²SCAN+rVV10 single point of a slab in our DFT code, 3 runs (48 to 138 atoms): 58 to 367 s each on 16 vCPUs (AMD EPYC)."]}